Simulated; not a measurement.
{"material": "Fm-3m CeO₂(110) on F-43m InSb(110)", "family": "junctions of semiconductors and insulators", "design": {"substrate": "InSb", "film": "CeO2", "fit": 1}, "method": "One abrupt interface between two stoichiometric slabs in vacuum, at 0 K, with the film strained to the substrate. Indices are on the axes of each space group's standard setting. Each crystal was relaxed beforehand in r²SCAN+rVV10 in VASP. The learned potential PET-MAD ranked its faces and endings, and with D3 chose the arrangement, and but for magnetic metals and some other magnets set the film's thinning and inner displacements and each slab's far face, which DFT holds as they are. r²SCAN+rVV10 in our DFT code (PAW, 480 eV, dipole correction) relaxed up to 6 Å on each side of the interface, and the same atoms of each slab alone, for up to three pairs of endings. The values are those of the pair with the highest work of separation less the cost of its two cuts, which is the potential's less what the bare slabs gain in DFT. Band edges are those of the unstrained bulk crystals in HSE06, plus any spin–orbit shift from r²SCAN in VASP, lined up by the atoms' potentials in each slab's middle, and followed to the interface along any field there.", "check_against_measurements": {"summary": "The valence offsets were compared with published measurements on 103 pairs, whatever face was measured, and the conduction offsets on 40, many of them derived from measured gaps. They were 0.91 and 0.93 eV off (root mean square). Half of the valence offsets were within 0.38 eV, but 19 missed by over 1 eV, and the worst by 3.9 eV. Sorted afterwards, those with a face that is said to be made neutral by a partly filled plane, or with a warning of a field, did no better than predicting no change, and those with a gap of over 6 eV were about 1.2 eV off. The work and the dipole are unchecked. About a fifth of the library was added after this comparison: most of its magnets, ordered alloys and semimetals, every crystal of over 24 atoms, and those with Pr, Nd or a noble gas.", "properties": {"valence offset": {"bar": "missed, with a mean error in a change of 0.92 eV, against a bar of 0.35 and 1.76 for predicting no change", "least_change_taken_as_resolved": "0.95 eV"}, "conduction offset": {"bar": "missed, with a mean error in a change of 0.70 eV, against a bar of 0.35 and 1.42 for predicting no change", "least_change_taken_as_resolved": "0.95 eV"}}}, "known_limit": "Our DFT code often warns that a k-mesh, which is shifted off Γ, lacks the crystal's symmetry. For 107 bulk crystals with that warning, the HSE06 gaps were within 0.1 eV of VASP's. Its effect on the slabs is untested.", "warnings": ["Nothing tests how far the two crystals would react in time, or whether this interface could be grown. Other faces, endings or oxygen contents can give very different values."], "caution": "Some of these results are doubtful; see the notes after them.", "substrate": {"formula": "InSb", "space_group": "F-43m", "lattice_lengths_A": [6.528, 6.528, 6.528], "face": "(110)", "cells_in_the_ending": 1, "outer_planes_before_relaxing": "InSb, InSb at 2.3 Å", "on_the_relaxed_bare_face": "each element's outermost atom lies at a depth of 0.0 Å for Sb and 0.8 Å for In", "hse06_gap_eV": 0.09, "r2scan_rvv10_gap_without_spin_orbit_coupling_eV": 0.09, "spin_orbit_coupling_included": true, "bare_ionisation_energy_eV": 4.61, "bare_electron_affinity_eV": 4.52}, "film": {"formula": "CeO2", "space_group": "Fm-3m", "lattice_lengths_A": [5.422, 5.422, 5.422], "face": "(110)", "cells_in_the_ending": 1, "outer_planes_before_relaxing": "CeO₂, CeO₂ at 1.9 Å", "on_the_relaxed_bare_face": "each element's outermost atom lies at a depth of 0.0 Å for O and 0.1 Å for Ce", "note": "The lattice lengths are the unstrained crystal's, and the bare levels the strained film's.", "hse06_gap_eV": 3.48, "r2scan_rvv10_gap_without_spin_orbit_coupling_eV": 2.23, "spin_orbit_coupling_included": true, "bare_ionisation_energy_eV": 6.08, "bare_electron_affinity_eV": 2.6}, "fit": "3 cells of CeO₂(110) on 2 of InSb(110), with [1-1-2] along [001], in 60.3 Å² and 130 atoms; the film is strained by −1.7% and −1.7% in the plane and +1.8% along its normal", "values": {"valence_offset_eV": -2.97, "conduction_offset_eV": 0.42, "work_of_separation_J_per_m2": 0.5, "shortest_distance_across_A": 2.15, "interface_dipole_eV": -1.5, "alignment": "straddling (type I), with the lower conduction edge in InSb and the higher valence edge in InSb"}, "standard_errors": {"valence_offset_eV": 0.2, "conduction_offset_eV": 0.2, "interface_dipole_eV": 0.2}, "definitions": {"valence_offset_eV": "The film's valence edge less the substrate's.", "conduction_offset_eV": "The film's conduction edge less the substrate's.", "work_of_separation_J_per_m2": "The energy to part the interface into two relaxed slabs, with the film still strained.", "shortest_distance_across_A": "The shortest distance between an atom of the substrate and one of the film.", "interface_dipole_eV": "How far joining raises the film's levels against the substrate's, from where a common vacuum level puts them.", "standard_errors": "Rough allowances for tied endings, a field in a slab, charge in r²SCAN's bands or a semimetal's gap on the k-mesh. They aren't statistical, and leave out the method's own error."}, "search": ["the learned potential PET-MAD, with D3's dispersion, relaxed 32 placings, and has a work of separation of 0.68 J/m² for this one", "InSb ends, before relaxing and in one cell of its face, in InSb, InSb at 2.3 Å", "CeO₂ ends, before relaxing and in one cell of its face, in CeO₂, CeO₂ at 1.9 Å"], "other_endings": [], "bonding": "shortest distance across 2.15 Å (O–In, the film's atom first); contacts within 1.17 times their covalent radii and 0.7 Å of both atoms' shortest: O–In 3.3 per nm² at 2.15–2.20 Å, Ce–Sb 3.3 per nm² at 3.22–3.55 Å", "structure": {"cell_A": [[0.0, 6.528, 0.0], [-9.231, 0.0, 0.0], [0.0, 0.0, 56.0]], "symbols": "In Sb In Sb In Sb In Sb In Sb In Sb In Sb In Sb In Sb In Sb In Sb In Sb In Sb In Sb In Sb In Sb In Sb In Sb In Sb In Sb Ce O O Ce O O Ce O O Ce O O Ce O O Ce O O Ce O O Ce O O Ce O O Ce O O Ce O O Ce O O Ce O O Ce O O Ce O O Ce O O Ce O O Ce O O Ce O O Ce O O Ce O O Ce O O Ce O O Ce O O Ce O O Ce O O Ce O O Ce O O Ce O O Ce O O", "substrate_atoms": 40, "positions_from_the_learned_potential_A": [[-2.31, 3.73, 8.23], [-4.62, 5.1, 7.41], [-4.61, 6.47, 9.91], [-2.3, 1.58, 10.0], [-2.31, 3.26, 12.28], [-4.62, 4.9, 12.28], [-4.62, 0.0, 14.59], [-2.31, 1.63, 14.59], [-2.31, 3.26, 16.89], [-4.62, 4.9, 16.89], [-4.62, 0.0, 19.2], [-2.31, 1.63, 19.2], [-2.31, 3.26, 21.51], [-4.62, 4.9, 21.51], [-4.62, 0.0, 23.82], [-2.31, 1.63, 23.82], [-2.34, 3.34, 26.06], [-4.65, 4.94, 26.15], [-4.64, 0.13, 28.49], [-2.36, 1.73, 28.31], [-6.93, 3.73, 8.23], [-9.23, 5.1, 7.41], [-9.22, 6.47, 9.91], [-6.92, 1.58, 10.0], [-6.92, 3.26, 12.28], [0.0, 4.9, 12.28], [0.0, 0.0, 14.59], [-6.92, 1.63, 14.59], [-6.92, 3.26, 16.89], [0.0, 4.9, 16.89], [0.0, 0.0, 19.2], [-6.92, 1.63, 19.2], [-6.92, 3.26, 21.51], [0.0, 4.9, 21.51], [0.0, 0.0, 23.82], [-6.92, 1.63, 23.82], [-6.87, 3.18, 26.2], [-9.19, 4.85, 26.08], [-9.21, 0.12, 28.26], [-6.93, 1.91, 28.74], [-4.08, 0.44, 48.47], [-1.8, 0.4, 48.59], [-6.35, 0.48, 48.59], [-4.07, 3.7, 46.77], [-4.84, 5.89, 46.68], [-3.31, 1.52, 46.67], [-4.08, 0.44, 44.69], [-1.76, 0.45, 44.73], [-3.31, 4.79, 44.73], [-7.15, 5.88, 42.78], [-4.84, 5.89, 42.78], [-3.31, 1.52, 42.78], [-4.08, 0.44, 40.83], [-4.84, 2.62, 40.83], [-3.31, 4.79, 40.83], [-4.08, 3.7, 38.88], [-4.84, 5.89, 38.88], [-3.31, 1.52, 38.88], [-4.08, 0.44, 36.93], [-1.76, 0.45, 36.93], [-6.39, 0.43, 36.93], [-4.1, 3.73, 35.01], [-4.84, 5.9, 35.01], [-3.26, 1.5, 34.95], [-4.02, 0.49, 33.03], [-1.64, 0.39, 32.95], [-3.42, 4.83, 32.95], [-4.07, 3.63, 31.12], [-4.82, 5.66, 30.33], [-3.33, 1.53, 31.23], [-7.15, 2.62, 48.47], [-4.88, 2.58, 48.59], [-0.2, 2.66, 48.59], [-7.15, 5.88, 46.77], [-7.91, 1.54, 46.68], [-6.39, 3.69, 46.67], [-7.15, 2.62, 44.69], [-4.84, 2.62, 44.73], [-6.39, 0.44, 44.73], [-1.0, 1.53, 42.78], [-7.92, 1.54, 42.78], [-6.39, 3.7, 42.78], [-7.15, 2.62, 40.83], [-7.92, 4.8, 40.83], [-6.39, 0.43, 40.83], [-7.15, 5.88, 38.88], [-7.92, 1.54, 38.88], [-6.39, 3.7, 38.88], [-7.15, 2.62, 36.93], [-4.84, 2.62, 36.93], [-0.23, 2.61, 36.93], [-7.15, 5.88, 34.98], [-7.87, 1.5, 34.95], [-6.42, 3.74, 34.96], [-7.14, 2.63, 32.98], [-4.83, 2.62, 33.1], [-6.24, 0.32, 32.89], [-7.14, 5.86, 31.08], [-8.0, 1.49, 31.35], [-6.33, 3.76, 31.25], [-1.0, 4.79, 48.47], [-7.95, 4.75, 48.59], [-3.28, 4.83, 48.59], [-1.0, 1.53, 46.77], [-1.76, 3.72, 46.68], [-0.24, 5.87, 46.67], [-1.0, 4.79, 44.69], [-7.92, 4.8, 44.73], [-0.23, 2.61, 44.73], [-4.08, 3.7, 42.78], [-1.76, 3.71, 42.78], [-0.23, 5.87, 42.78], [-1.0, 4.79, 40.83], [-1.76, 0.45, 40.83], [-0.23, 2.61, 40.83], [-1.0, 1.53, 38.88], [-1.76, 3.71, 38.88], [-0.23, 5.87, 38.88], [-1.0, 4.79, 36.93], [-7.92, 4.8, 36.93], [-3.31, 4.79, 36.93], [-0.97, 1.51, 35.03], [-1.82, 3.74, 34.96], [-0.24, 5.86, 35.01], [-1.06, 4.72, 33.04], [-8.05, 4.89, 32.91], [-0.26, 2.63, 33.13], [-0.97, 1.59, 31.2], [-1.77, 3.68, 31.21], [-0.02, 6.01, 30.32]], "relaxed_positions_A": [[-2.31, 3.73, 8.23], [-4.62, 5.1, 7.41], [-4.61, 6.47, 9.91], [-2.3, 1.58, 10.0], [-2.31, 3.26, 12.28], [-4.62, 4.9, 12.28], [-4.62, 0.0, 14.59], [-2.31, 1.63, 14.59], [-2.31, 3.26, 16.89], [-4.62, 4.9, 16.89], [-4.62, 0.0, 19.2], [-2.31, 1.63, 19.2], [-2.31, 3.26, 21.51], [-4.62, 4.9, 21.51], [-4.62, 0.0, 23.82], [-2.31, 1.63, 23.82], [-2.33, 3.37, 26.03], [-4.64, 4.98, 26.22], [-4.64, 0.2, 28.54], [-2.32, 1.77, 28.3], [-6.93, 3.73, 8.23], [-9.23, 5.1, 7.41], [-9.22, 6.47, 9.91], [-6.92, 1.58, 10.0], [-6.92, 3.26, 12.28], [0.0, 4.9, 12.28], [0.0, 0.0, 14.59], [-6.92, 1.63, 14.59], [-6.92, 3.26, 16.89], [0.0, 4.9, 16.89], [0.0, 0.0, 19.2], [-6.92, 1.63, 19.2], [-6.92, 3.26, 21.51], [0.0, 4.9, 21.51], [0.0, 0.0, 23.82], [-6.92, 1.63, 23.82], [-6.83, 3.19, 26.14], [-9.16, 4.84, 26.12], [-9.22, 0.12, 28.28], [-6.95, 1.88, 28.6], [-4.08, 0.48, 48.51], [-1.8, 0.44, 48.63], [-6.36, 0.52, 48.63], [-4.08, 3.75, 46.81], [-4.84, 5.93, 46.72], [-3.31, 1.56, 46.71], [-4.08, 0.48, 44.73], [-1.77, 0.49, 44.77], [-3.31, 4.83, 44.77], [-7.15, 5.92, 42.83], [-4.84, 5.93, 42.83], [-3.31, 1.56, 42.83], [-4.08, 0.48, 40.88], [-4.84, 2.66, 40.88], [-3.31, 4.83, 40.88], [-4.08, 3.75, 38.92], [-4.84, 5.93, 38.92], [-3.31, 1.56, 38.92], [-4.08, 0.48, 36.97], [-1.77, 0.49, 36.97], [-6.39, 0.48, 36.97], [-4.1, 3.76, 35.04], [-4.84, 5.94, 35.05], [-3.27, 1.55, 35.0], [-4.03, 0.53, 33.06], [-1.66, 0.43, 33.01], [-3.42, 4.87, 33.0], [-4.07, 3.71, 31.17], [-4.82, 5.78, 30.47], [-3.31, 1.6, 31.27], [-7.15, 2.66, 48.51], [-4.88, 2.62, 48.63], [-0.2, 2.7, 48.63], [-7.15, 5.92, 46.81], [-7.91, 1.58, 46.72], [-6.39, 3.73, 46.71], [-7.15, 2.66, 44.73], [-4.84, 2.66, 44.77], [-6.39, 0.48, 44.77], [-1.0, 1.57, 42.83], [-7.92, 1.58, 42.83], [-6.39, 3.74, 42.83], [-7.15, 2.66, 40.88], [-7.92, 4.84, 40.88], [-6.39, 0.48, 40.88], [-7.15, 5.92, 38.92], [-7.92, 1.58, 38.92], [-6.39, 3.74, 38.92], [-7.15, 2.66, 36.97], [-4.84, 2.66, 36.97], [-0.24, 2.65, 36.97], [-7.15, 5.93, 35.01], [-7.89, 1.55, 35.0], [-6.42, 3.78, 35.01], [-7.15, 2.68, 33.04], [-4.83, 2.67, 33.13], [-6.26, 0.38, 32.97], [-7.15, 5.92, 31.13], [-8.0, 1.51, 31.41], [-6.32, 3.83, 31.3], [-1.0, 4.84, 48.51], [-7.96, 4.8, 48.63], [-3.28, 4.87, 48.63], [-1.0, 1.57, 46.81], [-1.76, 3.76, 46.72], [-0.24, 5.91, 46.71], [-1.0, 4.84, 44.73], [-7.92, 4.84, 44.77], [-0.23, 2.65, 44.77], [-4.08, 3.75, 42.83], [-1.77, 3.75, 42.83], [-0.24, 5.92, 42.83], [-1.0, 4.83, 40.88], [-1.77, 0.49, 40.88], [-0.24, 2.65, 40.88], [-1.0, 1.57, 38.92], [-1.77, 3.75, 38.92], [-0.24, 5.92, 38.92], [-1.0, 4.83, 36.97], [-7.92, 4.84, 36.97], [-3.31, 4.83, 36.97], [-0.98, 1.56, 35.05], [-1.81, 3.78, 35.01], [-0.24, 5.91, 35.05], [-1.06, 4.78, 33.07], [-8.04, 4.94, 32.97], [-0.27, 2.68, 33.16], [-1.0, 1.64, 31.23], [-1.78, 3.75, 31.23], [-0.04, 6.05, 30.39]], "largest_force_eV_per_A": 0.033}, "notes_on_the_results": {"warnings": ["r²SCAN inverts InSb's bands, at least with spin–orbit coupling, so its shifts are those of its p and s levels at Γ, which were told apart once beforehand. Its edges are less sure for that.", "In r²SCAN's narrower gaps the two crystals' bands overlap, so charge that passes between them may make the offsets too small."]}, "run_times": ["structure search with the learned potential PET-MAD and D3 (130 atoms): 240 s on 16 vCPUs (AMD EPYC).", "r²SCAN+rVV10 potentials and edges of a bulk crystal in our DFT code (2 atoms): 5 s on 16 vCPUs (AMD EPYC).", "HSE06 band edges of a bulk crystal in our DFT code (2 atoms): 6 s on 16 vCPUs (AMD EPYC).", "r²SCAN+rVV10 potentials and edges of a bulk crystal in our DFT code (3 atoms): 14 s on 16 vCPUs (AMD EPYC).", "HSE06 band edges of a bulk crystal in our DFT code (3 atoms): 74 s on 16 vCPUs (AMD EPYC).", "r²SCAN+rVV10 relaxation of a slab in our DFT code, 3 runs (90 to 130 atoms): 733 to 15,996 s each on 16 vCPUs (Intel Xeon).", "r²SCAN+rVV10 single point of a slab in our DFT code, 2 runs (90 to 130 atoms): 344 to 2,619 s each on 16 vCPUs (Intel Xeon).", "r²SCAN+rVV10 relaxation of a slab in our DFT code (40 atoms): 76 s on 16 vCPUs (Intel Xeon).", "r²SCAN+rVV10 single point of a slab in our DFT code (40 atoms): 23 s on 16 vCPUs (AMD EPYC)."]}